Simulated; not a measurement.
{"property": "how strain changes a point defect's energies", "host": "rock-salt MgO", "formula": "MgO", "defect": "Ga on a site of Mg paired with N on a site of O", "symbol": "Ga_Mg–N_O", "method": "Plane-wave PAW DFT, in a supercell of 160 sites with one k-point away from Γ, Gaussian smearing of 0.01 eV and no symmetry, at 0 K and without vibrations, dispersion or spin–orbit coupling. Each charge starts from its own lowest site, structure and spin, which a search of many sites, rebonded shapes and random moves had found in r²SCAN and HSE06, without strain and with an older build. HSE06 relaxed the atoms to 0.005 eV/Å without strain, and to 0.01 at each strain of the series. DD-r²SCAN and r²SCAN each moved the atoms again, without strain. Each method has its own lattice and elastic constants, and its cutoff's middle is 510 eV in HSE06, 570 eV in DD-r²SCAN and 570 eV in r²SCAN. DD-r²SCAN is a dielectric-dependent global hybrid on r²SCAN, whose 33.3% of exact exchange is the inverse of r²SCAN's optical permittivity. G₀W₀ gives only the slope of the host's gap, on r²SCAN's orbitals and lattice and among 6×6×6 k-points. Each relaxed cell was searched for lower electronic states, with an open shell's net spin held. A strained one starts from the unstrained structure and magnetic order, so another form may come lower under strain. Dipoles come from the stress less the perfect supercell's, averaged over the defect's own symmetry. Charged formation energies have Kumagai and Oba's correction, with r²SCAN's static permittivity and its slope in the strain. Their dipoles take the band edge's own slope, in place of the program's estimated offset.", "known_error": "Against measurements, and as a share of their mean size, HSE06 missed the volumes of 12 dopants in Si, Ge, GaAs and diamond by 20% on average, the pressure shifts of 16 levels in Si, Ge, GaAs and InP by 19%, and the traceless dipoles of 6 defects in Si and diamond by 26%, with every clear sign right. Most of those levels' shifts are largely the band's own. No other host was checked, and so no oxide or nitride.", "definitions": "Strain and stress are positive in tension. The conventional cell's a lies along x and its b in the plane of x and y, and tensors are listed as xx, yy, zz, yz, xz and xy. The elastic dipole is minus the formation energy's slope in the strain, with the atoms' chemical potentials fixed. The relaxation volume is that energy's slope in the pressure, where 1 Å³ is 6.24 meV/GPa. It's the crystal's change of volume at a fixed number of sites. An atom's listed neighbours are only its nearest, and may leave out bonds that are over about a tenth longer. A charged defect's values depend on where its electrons go, and have the Fermi level tied to the valence band's top unless they name the conduction band. Where a strain splits either edge, dipoles and slopes take its mean, while the series takes the highest valence state and the lowest conduction one. Under biaxial strain the crystal is a film on the named plane with a free face, and under uniaxial stress a bar along the named direction with free sides, both by linear elasticity. Slopes are for the printed orientation under each equivalent plane or direction. The series takes at each sign the one that lowers the energy most, as if the defect could turn. Each charge is oriented and turned by itself, so the difference of two charges' printed slopes needn't be a level's.", "notes": ["At the charge +2: In the search this pair lay above its separated parts at every Fermi level, so it isn't bound, and would last only while they can't move.", "By the search it can also take the charge -2 and +4, at which it wasn't strained.", "All the methods share a supercell and k-point that needn't have the host's symmetry. Where an unpaired electron has nearly equal orbitals to choose from, that can pick one or turn the dipole."], "host_crystal": {"space_group": "Fm-3m", "a_b_c_Å": {"HSE06": [4.202, 4.202, 4.202], "DD-r²SCAN": [4.166, 4.166, 4.166], "r²SCAN": [4.204, 4.204, 4.204]}, "volume_per_atom_Å3": {"HSE06": 9.27, "DD-r²SCAN": 9.04, "r²SCAN": 9.29}, "bulk_modulus_GPa": {"HSE06": 167, "DD-r²SCAN": 181, "r²SCAN": 167}, "elastic_constants_in_HSE06_GPa": {"C11": 306, "C12": 97, "C44": 155}, "band_gap_eV": {"HSE06": 6.55, "DD-r²SCAN": 8.94, "r²SCAN": 5.69}, "gap_under_pressure_meV_per_GPa": {"HSE06": 64.5, "DD-r²SCAN": 64.7, "r²SCAN": 61.2, "G₀W₀": 73.0}, "dipole_to_add_per_unit_charge_for_the_conduction_band_in_HSE06_eV": [10.8, 10.8, 10.8, 0.0, 0.0, 0.0]}, "states": [{"charge": 2, "net_spin_μB": 2, "structure_in_HSE06": {"point_group_within_0.04_Å": "4mm", "in_words": "One N has 1 Ga at 2.07 Å and 5 Mg at 2.25 to 2.28 Å, and lies on a site of O, which in the perfect crystal has 6 neighbours at a mean 2.10 Å. One Ga has 5 O at 1.96 to 2.03 Å and 1 N at 2.07 Å, and lies on a site of Mg, which in the perfect crystal has 6 neighbours at a mean 2.10 Å. The largest moments, in μB, are 1.35 on N.", "nearest_atoms_Å": ["N 0.00 1.03 0.00", "Ga 0.00 -1.03 0.00", "O 0.00 -2.99 0.00", "O 0.00 -0.95 -2.03", "O 2.03 -0.95 0.00", "O -2.03 -0.95 0.00", "O 0.00 -0.95 2.03", "Mg 2.25 1.17 0.00", "Mg -2.25 1.17 0.00", "Mg 0.00 1.17 2.25", "Mg 0.00 1.17 -2.25", "Mg 0.00 3.32 0.00"]}, "Bader_charges_and_volumes_in_HSE06": "N -1.06 e and 13.8 Å³; Ga +1.95 e and 7.0 Å³; the perfect host's Mg +1.74 e and 4.5 Å³; the perfect host's O -1.74 e and 14.1 Å³", "elastic_dipole_eV": {"HSE06": [6.4, 4.4, 6.4, 0.0, 0.0, 0.0], "DD-r²SCAN": [6.8, 4.8, 6.8, 0.0, 0.0, 0.0], "r²SCAN": [6.0, 4.2, 6.0, 0.0, 0.0, 0.0]}, "relaxation_volume_Å3": {"HSE06": 5.5, "DD-r²SCAN": 5.5, "r²SCAN": 5.2}, "relaxation_volume_with_the_Fermi_level_at_the_conduction_band_Å3": {"HSE06": 26.2, "DD-r²SCAN": 26.2, "r²SCAN": 24.8}, "slopes_of_the_formation_energy": {"meV_per_%_of_biaxial_strain": {"(0 0 1), (1 0 0)": {"HSE06": -68, "DD-r²SCAN": -75, "r²SCAN": -66}, "(0 1 0)": {"HSE06": -100, "DD-r²SCAN": -108, "r²SCAN": -95}}, "meV_per_%_of_strain_under_uniaxial_stress": {"[1 1 0], [1 -1 0], [0 1 1], [0 1 -1]": {"HSE06": -32, "DD-r²SCAN": -35, "r²SCAN": -31}, "[1 0 -1], [1 0 1]": {"HSE06": -48, "DD-r²SCAN": -51, "r²SCAN": -45}}}}, {"charge": 1, "net_spin_μB": 1, "structure_in_HSE06": {"point_group_within_0.04_Å": "mm2", "in_words": "One Ga has 1 N at 1.99 Å and 5 O at 2.02 to 2.06 Å, and lies on a site of Mg, which in the perfect crystal has 6 neighbours at a mean 2.10 Å. One N has 1 Ga at 1.99 Å and 5 Mg at 2.17 to 2.22 Å, and lies on a site of O, which in the perfect crystal has 6 neighbours at a mean 2.10 Å. The largest moments, in μB, are 0.69 on N.", "nearest_atoms_Å": ["Ga -1.00 0.00 0.00", "N 1.00 0.00 0.00", "O -3.01 0.00 0.00", "O -1.02 2.06 -0.01", "O -1.02 0.01 -2.06", "O -1.02 -0.01 2.06", "O -1.02 -2.06 0.01", "Mg 1.11 2.17 -0.04", "Mg 1.11 -0.04 2.17", "Mg 1.11 0.04 -2.17", "Mg 1.11 -2.17 0.04", "Mg 3.22 0.00 0.00"]}, "Bader_charges_and_volumes_in_HSE06": "Ga +1.92 e and 7.1 Å³; N -1.61 e and 14.4 Å³", "elastic_dipole_eV": {"HSE06": [1.3, 2.7, 2.7, -3.2, 0.0, 0.0], "DD-r²SCAN": [1.4, 2.8, 2.8, -3.3, 0.0, 0.0], "r²SCAN": [1.4, 2.9, 2.9, -3.3, 0.0, 0.0]}, "relaxation_volume_Å3": {"HSE06": 2.2, "DD-r²SCAN": 2.1, "r²SCAN": 2.3}, "relaxation_volume_with_the_Fermi_level_at_the_conduction_band_Å3": {"HSE06": 12.5, "DD-r²SCAN": 12.4, "r²SCAN": 12.1}, "slopes_of_the_formation_energy": {"meV_per_%_of_biaxial_strain": {"(0 0 1), (0 1 0)": {"HSE06": -23, "DD-r²SCAN": -25, "r²SCAN": -25}, "(1 0 0)": {"HSE06": -46, "DD-r²SCAN": -47, "r²SCAN": -49}}, "meV_per_%_of_strain_under_uniaxial_stress": {"[1 1 0], [1 -1 0], [1 0 -1], [1 0 1]": {"HSE06": -11, "DD-r²SCAN": -12, "r²SCAN": -12}, "[0 1 1]": {"HSE06": 12, "DD-r²SCAN": 13, "r²SCAN": 11}, "[0 1 -1]": {"HSE06": -55, "DD-r²SCAN": -57, "r²SCAN": -57}}}}, {"charge": 0, "net_spin_μB": 0, "structure_in_HSE06": {"point_group_within_0.1_Å": "4mm", "in_words": "One Ga has 1 N at 1.91 Å and 5 O at 2.09 to 2.10 Å, and lies on a site of Mg, which in the perfect crystal has 6 neighbours at a mean 2.10 Å. One N has 1 Ga at 1.91 Å and 5 Mg at 2.09 to 2.13 Å, and lies on a site of O, which in the perfect crystal has 6 neighbours at a mean 2.10 Å.", "nearest_atoms_Å": ["Ga 0.00 0.96 0.00", "N 0.00 -0.96 0.00", "Mg 2.09 -1.05 0.00", "Mg -2.09 -1.05 0.00", "O -2.09 1.09 0.00", "O 0.00 1.09 2.09", "Mg 0.00 -1.05 2.09", "O 0.00 1.09 -2.09", "Mg 0.00 -1.05 -2.09", "O 2.09 1.09 0.00", "O 0.00 3.06 0.00", "Mg 0.00 -3.09 0.00"]}, "Bader_charges_and_volumes_in_HSE06": "Ga +1.87 e and 7.4 Å³; N -2.20 e and 15.1 Å³", "elastic_dipole_eV": {"HSE06": [2.5, 0.6, 2.5, 0.0, 0.0, 0.0], "DD-r²SCAN": [2.6, 0.7, 2.6, 0.0, 0.0, 0.0], "r²SCAN": [2.6, 0.6, 2.6, 0.0, 0.0, 0.0]}, "relaxation_volume_Å3": {"HSE06": 1.8, "DD-r²SCAN": 1.7, "r²SCAN": 1.9}, "slopes_of_the_formation_energy": {"meV_per_%_of_biaxial_strain": {"(0 0 1), (1 0 0)": {"HSE06": -15, "DD-r²SCAN": -17, "r²SCAN": -16}, "(0 1 0)": {"HSE06": -46, "DD-r²SCAN": -48, "r²SCAN": -49}}, "meV_per_%_of_strain_under_uniaxial_stress": {"[1 1 0], [1 -1 0], [0 1 1], [0 1 -1]": {"HSE06": -7, "DD-r²SCAN": -8, "r²SCAN": -8}, "[1 0 -1], [1 0 1]": {"HSE06": -22, "DD-r²SCAN": -22, "r²SCAN": -23}}}}], "levels": [{"transition": "(+2/+1)", "notes": ["In r²SCAN it lies outside the gap."], "above_the_valence_band_eV": {"HSE06": 0.38, "DD-r²SCAN": 1.37, "r²SCAN": -0.23}, "growth_of_its_distance_from_the_valence_band_meV_per_GPa": {"HSE06": -21, "DD-r²SCAN": -21, "r²SCAN": -18}, "growth_of_its_distance_from_the_conduction_band_meV_per_GPa": {"HSE06": 85, "DD-r²SCAN": 86, "r²SCAN": 79}}, {"transition": "(+1/0)", "above_the_valence_band_eV": {"HSE06": 1.58, "DD-r²SCAN": 2.8, "r²SCAN": 0.9}, "growth_of_its_distance_from_the_valence_band_meV_per_GPa": {"HSE06": -2, "DD-r²SCAN": -2, "r²SCAN": -3}, "growth_of_its_distance_from_the_conduction_band_meV_per_GPa": {"HSE06": 67, "DD-r²SCAN": 67, "r²SCAN": 64}}], "agreement_of_the_methods": "Each of the defect's volumes and slopes has 3 methods. Of the 21 that aren't close to zero, they agree on every sign, and their range is a median 8% of the largest size. They agree on the order of the charges' volumes.", "series_in_HSE06": {"hydrostatic_pressure": {"volume_change_%": [-1.5, 0.0, 1.5], "pressure_GPa": [2.59, 0.0, -2.42], "band_gap_eV": [6.718, 6.554, 6.395], "charge_+2": {"change_in_formation_energy_meV": [85, 0, -83], "the_same_at_the_conduction_band_meV": [413, 0, -402], "mean_distance_from_N_to_its_1_nearest_Ga_Å": [2.064, 2.07, 2.076], "mean_distance_from_Ga_to_its_5_nearest_O_Å": [2.007, 2.014, 2.021]}, "charge_+1": {"change_in_formation_energy_meV": [35, 0, -33], "the_same_at_the_conduction_band_meV": [199, 0, -192], "mean_distance_from_Ga_to_its_1_nearest_N_Å": [1.988, 1.993, 1.999], "mean_distance_from_N_to_its_1_nearest_Ga_Å": [1.988, 1.993, 1.999]}, "charge_0": {"change_in_formation_energy_meV": [29, 0, -27], "mean_distance_from_Ga_to_its_1_nearest_N_Å": [1.908, 1.913, 1.918], "mean_distance_from_N_to_its_1_nearest_Ga_Å": [1.908, 1.913, 1.918]}, "(+2/+1)_above_the_valence_band_eV": [0.332, 0.383, 0.433], "(+1/0)_above_the_valence_band_eV": [1.573, 1.578, 1.584]}, "biaxial_strain_on_(0 0 1)_unless_another_is_named": {"strain_%": [-2.0, -1.0, 0.0, 1.0, 2.0], "stress_GPa": [-7.76, -3.63, 0.0, 3.2, 6.02], "volume_change_per_unit_strain": 1.36, "band_gap_eV": [6.792, 6.671, 6.554, 6.392, 6.232], "rise_of_the_valence_top_beyond_its_mean_slope_meV": [51, 29, 0, 15, 28], "charge_+2": {"plane": ["(0 0 1)", "(0 0 1)", null, "(0 1 0)", "(0 1 0)"], "change_in_formation_energy_meV": [239, 124, 0, -70, -145], "the_same_at_the_conduction_band_meV": [715, 358, 0, -395, -790], "mean_distance_from_N_to_its_1_nearest_Ga_Å": [2.043, 2.057, 2.07, 2.058, 2.046], "mean_distance_from_Ga_to_its_5_nearest_O_Å": [2.004, 2.009, 2.014, 2.024, 2.033]}, "charge_+1": {"plane": ["(0 0 1)", "(0 0 1)", null, "(1 0 0)", "(1 0 0)"], "change_in_formation_energy_meV": [99, 52, 0, -30, -62], "the_same_at_the_conduction_band_meV": [337, 169, 0, -193, -384], "mean_distance_from_Ga_to_its_1_nearest_N_Å": [1.969, 1.981, 1.993, 1.984, 1.975], "mean_distance_from_N_to_its_1_nearest_Ga_Å": [1.969, 1.981, 1.993, 1.984, 1.975]}, "charge_0": {"plane": ["(0 0 1)", "(0 0 1)", null, "(0 1 0)", "(0 1 0)"], "change_in_formation_energy_meV": [32, 16, 0, -47, -95], "mean_distance_from_Ga_to_its_1_nearest_N_Å": [1.894, 1.904, 1.913, 1.908, 1.903], "mean_distance_from_N_to_its_1_nearest_Ga_Å": [1.894, 1.904, 1.913, 1.908, 1.903]}, "(+2/+1)_above_the_valence_band_eV": [0.243, 0.311, 0.383, 0.422, 0.466], "(+1/0)_above_the_valence_band_eV": [1.511, 1.542, 1.578, 1.562, 1.545]}, "uniaxial_stress_along_[1 1 0]_unless_another_is_named": {"strain_%": [-1.0, 0.0, 1.0], "stress_GPa": [-3.36, 0.0, 3.15], "volume_change_per_unit_strain": 0.65, "band_gap_eV": [6.59, 6.554, 6.438], "rise_of_the_valence_top_beyond_its_mean_slope_meV": [33, 0, 45], "charge_+2": {"direction": ["[1 1 0]", null, "[1 0 -1]"], "change_in_formation_energy_meV": [84, 0, 43], "the_same_at_the_conduction_band_meV": [155, 0, -190], "mean_distance_from_N_to_its_1_nearest_Ga_Å": [2.071, 2.07, 2.064], "mean_distance_from_Ga_to_its_5_nearest_O_Å": [2.009, 2.014, 2.019]}, "charge_+1": {"direction": ["[0 1 1]", null, "[0 1 -1]"], "change_in_formation_energy_meV": [20, 0, -9], "the_same_at_the_conduction_band_meV": [55, 0, -126], "mean_distance_from_Ga_to_its_1_nearest_N_Å": [1.998, 1.993, 1.989], "mean_distance_from_N_to_its_1_nearest_Ga_Å": [1.998, 1.993, 1.989]}, "charge_0": {"direction": ["[1 1 0]", null, "[1 0 -1]"], "change_in_formation_energy_meV": [8, 0, -22], "mean_distance_from_Ga_to_its_1_nearest_N_Å": [1.909, 1.913, 1.911], "mean_distance_from_N_to_its_1_nearest_Ga_Å": [1.909, 1.913, 1.911]}, "(+2/+1)_above_the_valence_band_eV": [0.319, 0.383, 0.331], "(+1/0)_above_the_valence_band_eV": [1.566, 1.578, 1.565]}}, "run_times": ["HSE06 relaxation and search for lower states of the perfect supercell, in the DFT code (160 atoms): 27 s on one H100.", "HSE06 relaxation and search for lower states, in the DFT code, 3 runs (160 atoms): 26 to 38 s each on one H100.", "HSE06 relaxations and searches for lower states under strain of the perfect supercell, in the DFT code, 2 runs (160 atoms): 40 to 42 s each on one H100.", "HSE06 relaxations and searches for lower states under strain of the perfect supercell, in the DFT code, 6 runs (160 atoms): 38 to 85 s each on one H200.", "HSE06 relaxations and searches for lower states under strain, in the DFT code, 3 runs (160 atoms): 156 to 280 s each on one H100.", "DD-r²SCAN relaxation and search for lower states of the perfect supercell, in the DFT code (160 atoms): 33 s on one H200.", "DD-r²SCAN relaxation and search for lower states, in the DFT code, 3 runs (160 atoms): 36 to 66 s each on one H100.", "r²SCAN relaxation and search for lower states of the perfect supercell, in the DFT code (160 atoms): 104 s on 8 vCPUs (AMD EPYC).", "r²SCAN relaxation and search for lower states, in the DFT code, 3 runs (160 atoms): 180 to 332 s each on 8 vCPUs (AMD EPYC 9755, Intel Xeon 6975P-C)."]}